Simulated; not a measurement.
{"property": "segregation of a dopant, solute or vacancy to a planar fault", "host": "Mo", "host_structure": "bcc", "fault": "top of the slip by 1/2[1 1 -1] on (1 1 2)", "guest": "Ni on a site of Mo", "series": ["Guests on sites of Mo at the top of the slip by 1/2[1 1 -1] on (1 1 2) in bcc Mo"], "definition": "A segregation energy is that of the cell with the guest at a site, less that with it at the reference, 11.0 Å from the fault's middle. A negative one means that the fault binds the guest. The crystal has slipped by 0.43 of the vector, where its energy is highest, so a negative one lowers the barrier to slip.", "method": "r²SCAN, with plane waves and PAW, in a fixed periodic cell of 102 sites, in which the faults lie 22 Å apart and the guest 8.9 Å from its images. The learned potential PET-MAD, which knows no charge, relaxed 15 starts, with the guest or its neighbours pushed off each site. r²SCAN relaxed every atom, from each ideal site, keeping each start's symmetry, with each atomic plane's centre held sideways. The plane waves faded out smoothly about a cutoff of 480 eV, with Gaussian smearing of 0.2 eV, and energies are taken to zero width. It was relaxed on 4×4×1 k-points, and its energy is on 7×7×2. The DFT code's search for lower electronic states ran on each final structure, on the coarser mesh, and included magnetic ones. PBEsol and RPBE repeated the main sites as single points on r²SCAN's structures, at 360 and 360 eV. The structures were scaled by 0.993 for PBEsol and 1.008 for RPBE, which brings the pure host to that functional's own volume. There is no spin–orbit coupling, and no vibration or temperature. Neighbours are listed out to 3.33 Å, or to 1.22 times the nearest one's distance if that is more.", "known_errors": "These segregation energies haven't been checked against measurements. Wider or longer cells, or denser k-meshes, moved the energies of ten substitutional solutes in nonmagnetic elemental metals by 0.005 eV (5%) on average, and at most by 0.02. Larger cells weren't tried in compounds. A search with three times the starts and no symmetry changed one of 13 cases drawn at random, none of them an interstitial, by over 0.01 eV. That was Ni in TiN, by 0.06, which can leave its site in several directions. A metal's expansion is an estimate, corrected by the finer mesh's stress and a guessed stiffness, and can differ by 0.05 Å from its relaxed structure's.", "segregation_energy_on_the_site_nearest_the_fault's_middle_eV": {"r2SCAN": -0.912, "PBEsol": -0.897, "RPBE": -0.828}, "agreement": "The methods agree on the sign. They span 0.084, or 10% of their mean size.", "sites": [{"height_ang": -0.75, "segregation_energy_eV": {"r2SCAN": -0.912, "PBEsol": -0.897, "RPBE": -0.828}, "r2SCAN": {"without_the_guest": {"neighbours_ang": "2 Mo at 2.701, 3 Mo at 2.724, 2 Mo at 2.729, 1 Mo at 2.857, 3 Mo at 3.147", "bader_charge_e": -0.03}, "neighbours_ang": "1 Mo at 2.543, 2 Mo at 2.636, 2 Mo at 2.659, 1 Mo at 2.664, 1 Mo at 2.675, 1 Mo at 2.939, 1 Mo at 2.949, 2 Mo at 3.021", "move_off_the_site_ang": 0.19, "bader_charge_e": -0.58, "segregation_on_the_coarser_mesh_eV": -0.92}}, {"height_ang": -2.03, "segregation_energy_eV": {"r2SCAN": -0.502, "PBEsol": -0.459, "RPBE": -0.445}, "r2SCAN": {"without_the_guest": {"neighbours_ang": "1 Mo at 2.715, 4 Mo at 2.727, 2 Mo at 2.730, 1 Mo at 2.857, 1 Mo at 3.139, 4 Mo at 3.150", "bader_charge_e": 0.02}, "neighbours_ang": "1 Mo at 2.665, 2 Mo at 2.696, 1 Mo at 2.702, 3 Mo at 2.752, 1 Mo at 2.809, 1 Mo at 3.043, 2 Mo at 3.079, 2 Mo at 3.115", "move_off_the_site_ang": 0.07, "bader_charge_e": -0.49, "segregation_on_the_coarser_mesh_eV": -0.496}}, {"height_ang": -3.32, "segregation_energy_eV": {"r2SCAN": -0.057}, "r2SCAN": {"without_the_guest": {"neighbours_ang": "1 Mo at 2.715, 3 Mo at 2.722, 4 Mo at 2.730, 1 Mo at 3.139, 3 Mo at 3.145, 2 Mo at 3.152", "bader_charge_e": 0.01}, "neighbours_ang": "2 Mo at 2.713, 2 Mo at 2.719, 1 Mo at 2.726, 2 Mo at 2.735, 1 Mo at 2.752, 2 Mo at 3.066, 4 Mo at 3.101", "move_off_the_site_ang": 0.02, "bader_charge_e": -0.46, "segregation_on_the_coarser_mesh_eV": -0.044}}, {"height_ang": -9.74, "segregation_energy_eV": {"r2SCAN": 0.015}, "r2SCAN": {"without_the_guest": {"neighbours_ang": "7 Mo at 2.728, 1 Mo at 2.732, 5 Mo at 3.150, 1 Mo at 3.154", "bader_charge_e": 0.0}, "neighbours_ang": "1 Mo at 2.722, 2 Mo at 2.729, 4 Mo at 2.738, 1 Mo at 2.742, 1 Mo at 3.081, 2 Mo at 3.096, 1 Mo at 3.100, 2 Mo at 3.107", "move_off_the_site_ang": 0.01, "bader_charge_e": -0.46, "segregation_on_the_coarser_mesh_eV": -0.004}}, {"height_ang": -11.03, "role": "the reference", "stands_at_eV": 0.0, "r2SCAN": {"without_the_guest": {"neighbours_ang": "8 Mo at 2.729, 6 Mo at 3.150", "bader_charge_e": 0.0}, "neighbours_ang": "6 Mo at 2.732, 2 Mo at 2.739, 2 Mo at 3.091, 4 Mo at 3.100", "move_off_the_site_ang": 0.0, "bader_charge_e": -0.46}}], "relaxation_volume_at_the_reference_from_the_cell's_pressure_r2SCAN_ang3": -4.1, "clean_fault_r2SCAN": {"energy_mJ_per_m2": 1591, "expansion_along_the_normal_ang": 0.18, "volume_for_each_site_ang3": 15.77}, "perfect_crystal_r2SCAN": {"space_group": "Im-3m (229)", "unstrained_cell_to_which_the_indices_refer": {"a_ang": 3.151, "b_ang": 3.151, "c_ang": 3.151, "alpha": 90.0, "beta": 90.0, "gamma": 90.0}, "bulk_modulus_at_fixed_shape_and_sites_GPa": 272}, "structures_r2SCAN": {"about": "The atoms are those nearest the guest, in Å from it, with z along the fault's normal.", "cell_ang": [[0.0, -8.912, 0.0], [8.186, 4.456, 0.0], [0.646, -2.228, 22.051]], "at_a_height_of_-0.75_ang": ["Ni 0.000 0.000 0.000", "Mo 0.903 -0.001 -2.377", "Mo -0.902 2.247 -1.041", "Mo -0.896 -2.248 -1.045", "Mo 2.651 0.001 0.211", "Mo -0.279 2.102 1.606", "Mo -0.290 -2.108 1.604", "Mo -2.667 -0.007 0.208", "Mo 0.643 -0.002 2.867", "Mo -1.793 -0.001 -2.341", "Mo 1.796 2.189 -1.048", "Mo 1.795 -2.194 -1.050", "Mo -2.100 0.000 3.014", "Mo 2.475 -2.261 1.710", "Mo 2.476 2.259 1.714", "Mo -2.983 2.180 1.681", "Mo -2.981 -2.182 1.684", "Mo 0.001 2.229 -3.628", "Mo 0.000 -2.233 -3.628", "Mo 3.621 -0.002 -2.353", "Mo -3.625 2.238 -1.072", "Mo -3.624 -2.242 -1.075", "Mo 0.035 -4.459 0.232", "Mo 3.378 -0.003 2.946", "Mo -1.166 2.220 4.228", "Mo -1.167 -2.225 4.228", "Mo -0.916 -0.002 -4.919", "Mo 1.548 2.217 4.237", "Mo 1.548 -2.220 4.238"], "at_the_reference": ["Ni 0.000 0.000 0.000", "Mo 0.909 0.001 -2.574", "Mo -0.909 -0.001 2.574", "Mo 0.902 2.238 1.283", "Mo -0.902 -2.238 -1.283", "Mo 0.903 -2.238 1.284", "Mo -0.903 2.238 -1.284", "Mo 2.739 0.000 0.000", "Mo -2.739 0.000 0.000", "Mo 1.789 0.001 2.520", "Mo -1.789 -0.001 -2.520", "Mo 1.799 -2.188 -1.260", "Mo -1.799 2.188 1.260", "Mo 1.800 2.187 -1.260", "Mo -1.800 -2.187 1.260", "Mo 3.626 -2.227 1.282", "Mo -3.626 2.227 -1.282", "Mo 3.626 2.227 1.283", "Mo -3.626 -2.227 -1.283", "Mo 0.001 2.228 -3.849", "Mo -0.001 -2.228 3.849", "Mo 0.001 -2.228 -3.849", "Mo -0.001 2.228 3.849", "Mo -3.638 0.000 2.563", "Mo 3.638 0.000 -2.563", "Mo 0.000 -4.456 0.000"]}, "run_times": ["r²SCAN relaxation of the perfect crystal, in the DFT code (1 atoms): 13 s on 8 vCPUs (AMD EPYC).", "r²SCAN single points of the perfect crystal, in the DFT code, in which at least one calculation stopped for want of memory (17 atoms): 650 s on 8 vCPUs (AMD EPYC).", "r²SCAN relaxations and single points along a slip, in the DFT code, 2 runs (17 atoms): 301 to 2,166 s each on 16 vCPUs (AMD EPYC).", "a search of a guest's sites and forms on the learned potential PET-MAD (102 atoms): 28 s on 16 vCPUs (AMD EPYC).", "r²SCAN runs of the wide cell without a guest, in the DFT code, 2 runs (102 atoms): 151 to 820 s each on 16 vCPUs (AMD EPYC).", "r²SCAN relaxation and single point of a guest at one site, in the DFT code, 5 runs (102 atoms): 2,263 to 4,595 s each on 16 vCPUs (AMD EPYC 9755, Intel Xeon).", "PBEsol search for the perfect crystal's volume, in the DFT code (1 atoms): 5 s on 8 vCPUs (AMD EPYC).", "PBEsol single points on r²SCAN's structures, in the DFT code, 3 runs (102 atoms): 1,005 to 1,385 s each on 16 vCPUs (AMD EPYC 9755).", "RPBE search for the perfect crystal's volume, in the DFT code (1 atoms): 6 s on 8 vCPUs (AMD EPYC).", "RPBE single points on r²SCAN's structures, in the DFT code, 3 runs (102 atoms): 1,252 to 1,500 s each on 16 vCPUs (AMD EPYC 9755)."]}